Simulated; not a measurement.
{"formula": "Ni5IrTe12", "space_group": "C2/m", "property": "orbital make-up of the electronic states", "method": {"name": "r²SCAN+rVV10, with Löwdin's projections of the states", "program": "our DFT code", "known_error": "In our tests on 61 crystals, our DFT code and VASP agreed within 0.05 eV on a centre and 1 point on a share nine times in ten, but another choice of orbitals often changes a share by 10 to 60% of itself, and typically moves a centre by 0.1 eV, or by 0.3 for an early metal's d and 0.7 for a metal's p."}, "notes": ["Our DFT code projects the states on free atoms' orbitals, made orthogonal by Löwdin's method, and our own script averages over energy, so counts and shares are approximate.", "A shell's centre is the mean energy of the middle 80% of its filled states, over all its element's atoms, and its marks are the means around their 10% and 90% points. Its count includes its share of the bonds, so a formally empty shell has one too.", "Energies are from the Fermi level, and states are counted down to −12 eV, or −17 for Te 5s and Te 5p. A shell may have gaps between its marks, so its centre is a mean and needn't be a level. Weight in a distant band can pull a mark far out, and the centre too.", "Densities of states are of both spins, and are converged to about 5%, except beside narrow peaks and in dips. Those at the Fermi level are averaged over about 0.1 eV, so beside a steep edge they take in its tail.", "The rest of the states lies in shells that aren't named, such as most elements' outer s, or in no orbital, as between the atoms. Most metals' empty p shells aren't projected on, so their neighbours' counts and shares take in part of that weight.", "These states are calculated without spin–orbit coupling, which would split Ir 5d and Te 5p."], "structure": {"cell": {"a": 6.648, "b": 11.532, "c": 11.405, "beta": 101.33}, "sites": [["Ni", "2a", 0, 0, 0], ["Ni", "4g", 0, 0.333, 0], ["Ni", "4h", 0, 0.1668, 0.5], ["Ir", "2d", 0, 0.5, 0.5], ["Te", "4i", 0.116, 0, 0.3817], ["Te", "4i", 0.2957, 0, 0.8841], ["Te", "8j", 0.1313, 0.328, 0.3815], ["Te", "8j", 0.2064, 0.1663, 0.1173]], "relaxed_in": "r²SCAN+rVV10", "starting_structure": "a guess, made by putting other elements into a known structure and scaling its cell"}, "values": {"filled_shells": {"Ni 3d": {"electrons_per_atom": 8.8, "centre_eV": -2.65, "lower_mark_eV": -4.1, "upper_mark_eV": -1.6}, "Ir 5d": {"electrons_per_atom": 8.1, "centre_eV": -3.02, "lower_mark_eV": -5.4, "upper_mark_eV": -1.2}, "Te 5s": {"electrons_per_atom": 1.9, "centre_eV": -11.77, "lower_mark_eV": -13.2, "upper_mark_eV": -7.7}, "Te 5p": {"electrons_per_atom": 4.2, "centre_eV": -3.54, "lower_mark_eV": -6.0, "upper_mark_eV": -0.9}}, "states_at_the_fermi_level_per_eV_per_atom": 0.46, "mean_states_per_eV_per_atom_in_ranges_from_the_fermi_level": {"−1.5 to 0 eV": 0.55, "−0.3 to 0 eV": 0.37, "0 to 0.3 eV": 0.5, "0 to 1.5 eV": 0.66}, "shares_at_the_fermi_level_percent": {"Te 5p": 65, "Ni 3d": 26, "Ir 5d": 3, "Te 5s": 2, "the rest": 4}, "states_at_the_fermi_level_per_eV_per_atom_of_its_element": {"Ni 3d": 0.43, "Ir 5d": 0.27, "Te 5s": 0.015, "Te 5p": 0.45}}, "ground_state": {"method": "r²SCAN+rVV10", "program": "our DFT code", "energy_above_hull_meV_per_atom": 11, "magnetic_order": "none"}, "notes_on_the_results": {"notes": ["Within 1.5 eV of the Fermi level the density of states, per eV and atom and averaged over about 0.1 eV, is highest (0.96) at −1.30 eV. Within 1.5 eV of the Fermi level it is lowest (0.31) at −0.30 eV."]}, "run_times": {"this_property": ["Our DFT code, r²SCAN+rVV10 single point with density of states (18 atoms, 144 k-points, 864-point k-mesh for the density of states): 3.9 min on 16 vCPUs (Intel Xeon)."]}}